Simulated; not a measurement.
{"reaction": "CoH(PF3)3 + SiH2Cl2 → CoH2(SiHCl2)(PF3)3", "what": "Oxidative addition in the gas: the metal inserts into the Si–H bond of SiH2Cl2.", "about": "One reaction of two uncharged molecules in the gas. The first is a precursor for atomic layer or chemical vapour deposition, a fragment of one or the product of its earlier exchanges, and the other a co-reactant, etchant, by-product or radical that it may meet. Such reactions run where doses overlap, and are only analogues of those on a surface. The reaction was listed by rule, so the same pair may react faster in another way, and its molecules may never have been made. Each is taken as a monomer, though some, such as BH3 and many of Al's, dimerise. Formulas show which atoms are joined, and no multiple bonds.", "method": {"program": "PySCF 2.15.1, in Gaussian basis sets with density fitting. Elements beyond Kr have scalar-relativistic core potentials, and lighter ones no relativity.", "search": "The learned potential OrbMol-v2 searched each molecule's shapes, conformers and spins. It sought the path from random guesses with the bonds half made, and by drawing the free molecules together, and followed each saddle down on both sides. Isomers of one complex are taken to interconvert freely.", "structures": "The lowest few forms of each molecule and the lowest path's saddles were relaxed in ωB97X-D3(BJ), in def2-TZVP with def2-SVP on C and H. So were that path's intermediates, and the reactants' complex and the deepest one where the potential binds them by over 34 kJ/mol, in one whole spin. That functional also gave the harmonic vibrations (by finite differences), the dipoles, the Mayer bond orders and the Hirshfeld charges, whose free atoms are spherical, spin-restricted Hartree–Fock ones.", "energies": "Single points on those structures in def2-TZVPD, with no counterpoise correction. ωB97M-V is the main method, and each molecule has the spin that is lowest in it. Open shells are unrestricted, and so is a singlet saddle, pair's complex or molecule with a partly filled d shell, where ωB97X-D3(BJ) finds that lower. Those states were tested for stability only in that functional, from which the others start. The d⁰ molecules of Cr, Ru and Os were tested too, unless a doubt says otherwise, but are taken as open shells only where all four functionals prefer that by 8 kJ/mol or more, since exact exchange favours it. Other singlet molecules are restricted and untested. r²SCAN has no exact exchange, and usually puts barriers too low. Spin–orbit coupling is left out, but for the levels of free O, OH and halogen atoms, which are from separate first-order PBE0 runs in our DFT code.", "thermal_terms": "Ideal gases at 1 bar, of rigid rotors with unscaled harmonic vibrations, each in one conformer. The entropy of modes under about 100 cm⁻¹ is damped by Grimme's formula. All the methods share these terms.", "rates": "Transition-state theory from the free reactants over each saddle, with Eckart's tunnelling. That is in series with their meeting, as hard spheres 5 Å across, and with the products' parting, by detailed balance with such a meeting (or for a single product, with its falling apart at kT/h). They're forward rates, in the limit of high pressure, with any complex in a steady state. An error of 10 kJ/mol changes one eightfold at 300 °C. The shared entropies' error can be tenfold too, and isn't in the spread."}, "known_errors": ["Against measurements on small molecules, ωB97M-V missed three of our five marks. Its reaction enthalpies are off by 7 kJ/mol on average (8%) in 27 cases with no transition metal, which passed, and by 20 (24%) in 14 with one, which missed. Its 16 rates of abstraction are off threefold on average, which passed. Its 12 other rates are off twentyfold, and their changes between like cases by 106%, which missed. The worst are its only two of transition metals: Ti(NMe2)4 with NH3 is ten million times too slow, for no known reason, and Fe(CO)4 with H2, which changes spin, 20,000 times too fast. Its 20 activation energies are off by 7 kJ/mol (42%), which missed. In that order CCSD(T), which lacks that Ti case, is off by 6%, 16%, elevenfold, eightfold and 21%. Four more cases have no calculated rate. Nearly all the rates are of silanes and germanes, and none is of Mo, W, Ru, Rh or Ir, nor of an exchange between centres, a silylation, an addition to an oxo or a transfer of O.", "In 47 random cases with a rate, most of them small, a separate search from other random starts gave one over ten times higher in 1 (2%), by 300,000 times, and over ten times lower in 2.", "DFT refines only the potential's lowest saddle for a stage, unless that fails. "], "molecules": {"CoH(PF3)3": {"spin": "singlet", "other_spins_over_it_kJ_mol": {"triplet": {"ωB97M-V": 20.7, "PW6B95-D3(BJ)": 20.4, "PBE0-D3(BJ)": 16.3, "r²SCAN-D4": 40.8}}, "charges_e": ["Co -0.18"], "dipole_D": 1.08, "symmetry_number": 1}, "SiH2Cl2": {"spin": "singlet", "reacting_bonds": ["Si–H 1.47 Å, order 0.94"], "charges_e": ["Si +0.35"], "dipole_D": 1.23, "symmetry_number": 2}, "CoH2(SiHCl2)(PF3)3": {"spin": "singlet", "reacting_bonds": ["Co–Si 2.20 Å, order 0.81", "Co–H 1.47 Å, order 0.64"], "charges_e": ["Co -0.26"], "dipole_D": 2.7, "symmetry_number": 1}}, "the_parted_bond_in_the_product": "Si–H 2.11 Å, order 0.19", "reaction_enthalpy_at_298_K_kJ_mol": {"ωB97M-V": -132.7, "PW6B95-D3(BJ)": -120.2, "PBE0-D3(BJ)": -136.1, "r²SCAN-D4": -148.1, "range": "27.9 kJ/mol, 21% of their mean size", "signs": "agree"}, "of_which_zero_point_kJ_mol": 7.0, "reaction_entropy_at_298_K_J_mol_K": -193.9, "ωB97M-V_reaction_free_energy_at_1_bar_kJ_mol": {"100 °C": -59.7, "200 °C": -39.6, "300 °C": -19.5, "400 °C": 0.5}, "paths": [{"whole_spin": "singlet", "tries": 64, "path": "The lowest found. A lower one may exist.", "stages": [{"no_barrier": "On the potential the free reactants can fall together into the product with no barrier. ωB97X-D3(BJ) single points at 26 places on that approach, from +6 to -144 kJ/mol over those molecules in their lowest spins, show none over 4 kJ/mol, though one between two of them wouldn't show, and that functional and basis tend to bind more than ωB97M-V does."}], "lowest_complexes_found": [{"what": "the reactants' complex", "enthalpy_over_the_free_reactants_at_298_K_kJ_mol": {"ωB97M-V": -59.5, "PW6B95-D3(BJ)": -56.6, "PBE0-D3(BJ)": -60.0, "r²SCAN-D4": -65.4, "range": "8.8 kJ/mol, 15% of their mean size", "signs": "agree"}, "entropy_at_298_K_J_mol_K": -179.3, "parting": ["Si–H 1.47 Å, order 0.95"], "forming": ["Co–Si 3.41 Å, order 0.05", "Co–H 3.54 Å, order 0.00"], "other_bonds_between_the_two": ["Co–Cl 2.38 Å, order 0.36"], "charge_on_the_first_reactants_atoms_e": -0.21}]}], "rates": {"no_saddle": "The methods enter only by the reaction's free energy, so their agreement says nothing of the rate's error.", "°C": [100, 200, 300, 400], "log10_rate_constant_cm3_per_molecule_and_s": {"hard spheres": [-9.6, -9.5, -9.5, -9.5]}, "ωB97M-V_log10_chance_per_collision": [0.0, 0.0, 0.0, 0.0], "ωB97M-V_limited_at_300_°C_by": "the reactants' meeting, so this is only a ceiling, and the need to line up can make the real rate far lower"}, "doubts": ["A single product has to lose its energy in collisions, so at a reactor's low pressure the rate can be far lower, or the product may fall apart in another way."], "run_times": ["search over shapes, conformers and spins, with the learned potential OrbMol-v2, 3 runs (5 to 19 atoms): 13 to 88 s each on 4 vCPUs (AMD EPYC, Intel Xeon).", "ωB97X-D3(BJ) relaxations and vibrations, and single points in four functionals, in PySCF, 2 runs (14 to 19 atoms): 4,094 to 9,096 s each on 32 vCPUs (AMD EPYC).", "ωB97X-D3(BJ) relaxations and vibrations, and single points in four functionals, in PySCF (5 atoms): 66 s on 4 vCPUs (AMD EPYC).", "search for a reaction's path, with the learned potential OrbMol-v2 (19 atoms): 359 s on 16 vCPUs (AMD EPYC).", "ωB97X-D3(BJ) single points along a path, in PySCF (19 atoms): 6,264 s on 32 vCPUs (AMD EPYC).", "ωB97X-D3(BJ) relaxation of a complex, its vibrations, and single points in four functionals, in PySCF (19 atoms): 6,043 s on 32 vCPUs (AMD EPYC)."]}